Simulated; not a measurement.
{"property": "wetting of a surface by a metal: the energies of its first pseudomorphic layers", "metal": "Ir", "substrate": "W(110)", "series": ["Whole layers on W(110), by the metal", "Whole layers of Ir, by the substrate"], "slab": "The slab was cut from the bulk crystal, and its lowest 2 atoms are held. Its cell has 8 atoms.", "method": "Plane-wave PAW DFT, with a dipole correction, a 17×15 k-mesh and 0.15 eV of Gaussian smearing, from which the energies are extrapolated to none. r²SCAN+rVV10 (cutoff 570 eV) chose the structures. PBEsol (420 eV), rev-vdW-DF2 (420 eV) and RPBE (420 eV) relaxed those again wherever they give a value, with no wider search. Each of these has its own lattice constant. In the DFT code each final energy had a search for lower electronic states with collinear spins, which doesn't try every magnetic order. There is no spin–orbit, zero-point or thermal term, and no vibrations were calculated. The free atom is in each method's lowest state, which needn't be the real atom's.", "search": "Each layer has one atom in the face's smallest cell. It was relaxed from each deep hollow of the best stack so far. Each method then relaxed the best again from a shifted start with no symmetry, while the other places may be saddles. The buried layer began as the first, with its atom and the substrate's top one swapped. The face's smallest cell allows nothing with a longer period, such as a slightly denser or looser layer, a dislocation, a ripple, or an alloy or antiferromagnetic order within a layer, any of which could lie lower. The clean face is unreconstructed too, which favours wetting where the real one reconstructs.", "definitions": "A layer's energy is the best stack's with it less the best without it, for each atom, over the unstrained bulk metal. If the first is negative, a whole layer is lower than large islands on this bare surface, so the metal wets it in equilibrium. If it's positive, this pseudomorphic layer alone doesn't wet.", "known_errors": "This method missed our own mark against measurements. In r²SCAN+rVV10 the first layer's sign gave the observed growth in 29 of 35 pairs, and wrongly said 'wets' in 1 and 'does not wet' in 5, while guessing that metals alone are wetted gets 29. Most of the latter misses are cobalt's. Real growth needn't be in equilibrium, and no nitride or carbide was among those pairs. On twelve of their own faces, metals' layers, which should be zero, were within 0.04 eV of it (about 1% of their cohesive energies). The smallest cell can hold a layer that isn't stable. Growing a stack layer by layer can miss a lower one. ", "layers'_energies_over_the_bulk_metal_eV": {"layer 1": {"r²SCAN+rVV10": -0.58, "PBEsol": -0.54, "rev-vdW-DF2": -0.57, "RPBE": -0.64}, "layer 2": {"r²SCAN+rVV10": 0.6, "PBEsol": 0.58, "rev-vdW-DF2": 0.55, "RPBE": 0.55}, "layer 3": {"r²SCAN+rVV10": 0.29, "PBEsol": 0.29, "rev-vdW-DF2": 0.27, "RPBE": 0.26}}, "agreement_on_the_sign": {"layer 1": "all 4 methods agree", "layer 2": "all 4 methods agree", "layer 3": "all 4 methods agree"}, "first_layer's_change_of_the_surface_energy_J_per_m2": {"r²SCAN+rVV10": -1.33, "PBEsol": -1.23, "rev-vdW-DF2": -1.29, "RPBE": -1.41}, "first_layer's_binding_against_free_atoms_eV": {"r²SCAN+rVV10": 8.16, "PBEsol": 8.92, "rev-vdW-DF2": 8.28, "RPBE": 7.17}, "first_layer_buried_under_the_substrate's_top_layer_over_lying_on_it_eV": {"r²SCAN+rVV10": 0.71, "PBEsol": 0.63, "rev-vdW-DF2": 0.64, "RPBE": 0.71}, "free_atom's_unpaired_electrons": {"r²SCAN+rVV10": 3.0, "PBEsol": 3.0, "rev-vdW-DF2": 3.0, "RPBE": 3.0}, "bulk_metal_cohesive_energy_eV": {"r²SCAN+rVV10": 7.58, "PBEsol": 8.38, "rev-vdW-DF2": 7.71, "RPBE": 6.53}, "in_r²SCAN+rVV10": {"surface_cell_ang": [[2.738, 0.0], [1.825, 2.581]], "bulk_metal": "fcc, with a = 3.834 Å", "principal_strains_of_the_layers_percent": {"against its own fcc (111)": [16.6, -4.8], "against bcc (110) at the same volume per atom": [3.9, 3.9]}, "clean_slab": {"work_function_eV": 4.96}, "with 1 layer": {"neighbours_beneath_from_the_first_layer_up": ["1 W at 2.62 Å and 2 W at 2.63 Å"], "bader_charges_from_the_first_layer_up_e": [-0.5], "Hirshfeld_moments_from_the_first_layer_up_muB": [0.0], "top_layer's_d_band_centre_within_-10_to_8_eV_of_the_Fermi_level_eV": -2.15, "work_function_eV": 4.64, "atoms_ang": ["W 0.000 0.000 2.000", "W 0.913 1.291 4.236", "W 0.000 0.000 6.476", "W 0.913 1.290 8.710", "W 0.001 0.000 10.952", "W 0.912 1.292 13.184", "W -0.010 0.008 15.417", "W 0.877 1.316 17.665", "Ir 2.258 2.273 19.686"]}, "with 2 layers": {"neighbours_beneath_from_the_first_layer_up": ["2 W at 2.67 Å and 1 W at 2.71 Å", "1 Ir at 2.62 Å and 2 Ir at 2.69 Å, and straight above W at a depth of 4.17 Å"], "bader_charges_from_the_first_layer_up_e": [-0.33, -0.09], "Hirshfeld_moments_from_the_first_layer_up_muB": [0.18, 0.52], "top_layer's_d_band_centre_within_-10_to_8_eV_of_the_Fermi_level_eV": -2.05, "work_function_eV": 5.63, "atoms_ang": ["W 0.000 0.000 2.000", "W 0.913 1.291 4.236", "W -0.001 0.001 6.476", "W 0.911 1.292 8.709", "W -0.001 0.001 10.949", "W 0.912 1.292 13.183", "W 0.006 -0.003 15.419", "W 0.927 1.282 17.657", "Ir 1.419 2.870 19.748", "Ir 5.590 3.793 21.826"]}, "with 3 layers": {"neighbours_beneath_from_the_first_layer_up": ["2 W at 2.68 Å and 1 W at 2.69 Å", "1 Ir at 2.63 Å, 1 Ir at 2.72 Å and 1 Ir at 2.73 Å, and straight above W at a depth of 4.20 Å", "1 Ir at 2.62 Å, 1 Ir at 2.65 Å and 1 Ir at 2.66 Å"], "top_layer's_other_places_over_this_one_eV": {"1 Ir at 2.61 Å and 2 Ir at 2.64 Å, and straight above Ir at a depth of 4.13 Å": 0.01}, "bader_charges_from_the_first_layer_up_e": [-0.4, 0.07, -0.08], "Hirshfeld_moments_from_the_first_layer_up_muB": [-0.04, 0.09, 0.39], "top_layer's_d_band_centre_within_-10_to_8_eV_of_the_Fermi_level_eV": -2.02, "work_function_eV": 5.47, "atoms_ang": ["W 0.000 0.000 2.000", "W 0.913 1.291 4.236", "W 0.001 0.001 6.476", "W 0.915 1.292 8.708", "W 0.003 0.002 10.949", "W 0.916 1.291 13.183", "W 0.014 -0.005 15.415", "W 0.935 1.279 17.656", "Ir 1.402 2.884 19.747", "Ir 5.603 3.789 21.861", "Ir 7.000 4.732 23.906"]}, "with the buried layer": {"top_atoms_ang": ["W 0.922 1.279 13.179", "W 0.008 -0.011 15.406", "Ir 0.505 1.572 17.544", "W 1.930 2.499 19.642"]}}, "run_times": ["r²SCAN+rVV10 relaxation of a bulk metal in the DFT code, 2 runs (1 atoms): 9 to 12 s each on 8 vCPUs (AMD EPYC).", "r²SCAN+rVV10 relaxation of a clean slab (8 atoms): 81 s on 16 vCPUs (AMD EPYC).", "r²SCAN+rVV10 relaxation of whole layers, with the search for lower states, in the DFT code, 10 runs (9 to 11 atoms): 251 to 1,112 s each on 8 vCPUs (AMD EPYC).", "r²SCAN+rVV10 relaxation of whole layers from a shifted start, with no symmetry, in the DFT code, 4 runs (9 to 11 atoms): 66 to 294 s each on 8 vCPUs (AMD EPYC).", "PBEsol relaxation of a bulk metal in the DFT code, 2 runs (1 atoms): 8 s each on 8 vCPUs (AMD EPYC).", "PBEsol relaxation of a clean slab (8 atoms): 12 s on 16 vCPUs (AMD EPYC).", "PBEsol relaxation of whole layers, with the search for lower states, in the DFT code, 4 runs (9 to 11 atoms): 73 to 153 s each on 8 vCPUs (AMD EPYC).", "PBEsol relaxation of whole layers from a shifted start, with no symmetry, in the DFT code, 4 runs (9 to 11 atoms): 27 to 60 s each on 8 vCPUs (AMD EPYC).", "rev-vdW-DF2 relaxation of a bulk metal in the DFT code, 2 runs (1 atoms): 7 to 12 s each on 8 vCPUs (AMD EPYC).", "rev-vdW-DF2 relaxation of a clean slab (8 atoms): 13 s on 16 vCPUs (AMD EPYC).", "rev-vdW-DF2 relaxation of whole layers, with the search for lower states, in the DFT code, 4 runs (9 to 11 atoms): 81 to 202 s each on 8 vCPUs (AMD EPYC).", "rev-vdW-DF2 relaxation of whole layers from a shifted start, with no symmetry, in the DFT code, 4 runs (9 to 11 atoms): 33 to 51 s each on 8 vCPUs (AMD EPYC).", "RPBE relaxation of a bulk metal in the DFT code, 2 runs (1 atoms): 7 to 9 s each on 8 vCPUs (AMD EPYC).", "RPBE relaxation of a clean slab (8 atoms): 15 s on 16 vCPUs (AMD EPYC).", "RPBE relaxation of whole layers, with the search for lower states, in the DFT code, 4 runs (9 to 11 atoms): 80 to 265 s each on 8 vCPUs (AMD EPYC).", "RPBE relaxation of whole layers from a shifted start, with no symmetry, in the DFT code, 4 runs (9 to 11 atoms): 36 to 48 s each on 8 vCPUs (AMD EPYC).", "r²SCAN+rVV10 single point of a clean slab, with the search for lower states, in the DFT code (8 atoms): 94 s on 16 vCPUs (AMD EPYC).", "r²SCAN+rVV10 states of a free atom in the DFT code (1 atoms): 242 s on 8 vCPUs (AMD EPYC).", "PBEsol single point of a clean slab, with the search for lower states, in the DFT code (8 atoms): 36 s on 16 vCPUs (AMD EPYC).", "PBEsol states of a free atom in the DFT code (1 atoms): 30 s on 8 vCPUs (AMD EPYC).", "rev-vdW-DF2 single point of a clean slab, with the search for lower states, in the DFT code (8 atoms): 37 s on 16 vCPUs (AMD EPYC).", "rev-vdW-DF2 states of a free atom in the DFT code (1 atoms): 164 s on 8 vCPUs (AMD EPYC).", "RPBE single point of a clean slab, with the search for lower states, in the DFT code (8 atoms): 39 s on 16 vCPUs (AMD EPYC).", "RPBE states of a free atom in the DFT code (1 atoms): 49 s on 8 vCPUs (AMD EPYC)."]}